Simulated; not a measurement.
{"film": "amorphous InGaZnO₄ of low density (4.75 g/cm³)", "defect": "one Cl in place of an O", "series": "Cl atoms in place of O in amorphous InGaZnO₄ of low density (4.75 g/cm³), from site to site", "method": "Plane-wave PAW DFT in our DFT code, at the one k-point (¼, ¼, ¼) and at the film's own fixed lattice. r²SCAN found the structures, with the middle of a smooth cutoff at 330 eV in the searches and then at 540 eV. HSE06, DD-PBE0 and HISS are single points at those structures, at 510 eV. DD-PBE0 has 1/ε∞ = 0.337 of exact exchange, by the film's calculated ε∞, and HISS is a double range-separated hybrid. An even number of electrons was relaxed without spin, and then tested for a lower magnetic state in r²SCAN, but not in the hybrids. \"HSE06, relaxed\" is no single point, but has each structure converged again in HSE06. At each charge DFT relaxed starting structures about the site. Where a first round of those gave a form of the wanted sort, with an even number of electrons, a learned potential proposed more. The lowest form of that sort was taken, which needn't be the lowest in the cell. Where hops were searched, it then settled, step by step, into any lower minimum that it reaches with its charge kept, either over less than 0.2 eV or, if that minimum is no hop away, by a way no higher than its lowest hop. The film wasn't annealed about it. At +1 it's the ion Cl⁻ at the chosen O's site, or within 2.5 Å of it. At −1, r²SCAN searched for a form that traps two further electrons on metals, of which one lies within 4.2 Å of that site or of the ion. Where there is none, or the level (+1/−1) lies over the conduction edge, it's a shallow donor as far as this search shows, and any such trap is at most metastable. Its starts had the ion at or beside its site, so that form and level are for an ion that has had no time to diffuse away. Parting into a neutral vacancy and a distant ion is often lower, and is estimated apart, where both were calculated. That adds the vacancy's formation energy to that of the added ion that is its cell's lowest in r²SCAN, with no interaction or barrier. Charge 0 wasn't searched, since all three traps of one electron that we tested gave it to the band in a larger cell. A hop moves the defect by over 1.5 Å, or changes which anions are bonded to each other. It keeps its charge all the way, and in r²SCAN has a barrier back of at least 0.15 eV. Ways on which the charge leaves for a band weren't aimed at, and don't count. A move of under 2.5 Å counts only if the ion both loses a metal and gains one. Changing places with an O was hardly searched. A hop may only cross the void that it's in, and leaving that can take several times as much, so the lowest doesn't show how mobile it is. Its hops were aimed at places between the film's atoms. Most leave its own site vacant, though an O may move in. Those by way of a second vacancy, which may be far lower, weren't searched. A hop's barrier is r²SCAN's highest saddle over the start, with no zero-point energy or correction for images. Where it has several, those within 0.1 eV of that one were tested too, and some lower ones, as where its prefactor is large. Its rate adds the waiting time over any of them that lengthens the wait by a quarter or more in some method. An untested one may still be the slowest. A rate is along that one way, and counts no time in any minimum but the start. A hop's end may fall further. A single hop may be undone, so these aren't the activation energies of diffusion. Climbing-image nudged elastic bands (NEBs) ran towards the likeliest neighbouring minima. A saddle was sought at each hump, and any that converged was relaxed down both sides, until saddles, or NEBs with no hump, joined the two ends, or a few rounds had run. The lowest hops found are given, with each sort of end in turn. Rates are from harmonic transition-state theory with quantum modes and no thermal expansion, times Skodje and Truhlar's tunnelling factor for a parabolic barrier. A prefactor is one saddle's rate divided by exp(−barrier/kT), so it includes the zero-point energy, which the barrier leaves out. Every method's rate has r²SCAN's prefactor, in which any other mode within 15 cm⁻¹ of zero counts as 15. The modes are the whole cell's, at the lower cutoff. Structures and charges are r²SCAN's. A way that was still unjoined after a few rounds of NEBs was dropped, unless those put it under every joined hop, in which case more were run. In, Ga and Zn count as bonded to O, F or N within 2.65, 2.35 and 2.5 Å, and to Cl within 0.35 more. Two anions are bonded within 2.1 Å, or 2.3 with Cl. A metal's count of O leaves out an added O₂. Its bond to O is broken or made if it passes that length by 0.15 Å on both sides.", "film's_making": "The film is modelled by 8 cubic, periodic and stoichiometric cells of 168 atoms, with no surface and no hydrogen of their own. A learned potential cooled each from a melt, at 10 K/ps from 1,900 to 700 K, in a swollen box that it then released, which left it less dense, with wider voids. r²SCAN relaxed the cells to zero pressure, though a cube keeps a shear stress of about 1 GPa, and aged them: it put a vacancy (neutral, and +2) or a proton at each O, or a hydride beside each metal atom, relaxed, undid that and relaxed again, and kept any form that was over 0.04 eV lower with no O–O or metal–metal bond. A wider search can still find lower ones. A sputtered or ALD film isn't made so, and its structure may differ.", "known_errors": "At 14 sites of seven such defects in two compositions, r²SCAN's search was repeated with about twice the starts and paths. Two, of F and Cl in an O's place, found lower starts and hadn't ended. Of the others' 14 lowest barriers, eight stayed within 0.05 eV, and six fell, by 3 to 23%, so a lower hop is often missed. Converged again in cells four times as large, in r²SCAN at the lower cutoff, 13 barriers moved by 0.06 eV (root mean square; 4% of their mean), and one of them by about 20%. Another, which moves 26 atoms, didn't converge there. At the same structures, 94 r²SCAN barriers, none of them O₂'s, differed in VASP by 0.05 eV (root mean square; 4% of their mean), and the oxide ion's by 9%. Against the RPA at the same structures, 131 barriers of F, Cl, N₂ and the oxide ion differed by 8% in r²SCAN, 4% in HSE06, 5% in DD-PBE0 and 14% in HISS (root mean squares, over their mean of 1.3 eV). These defects' prefactors weren't tested, and nor was the harmonic approximation.", "lab_check": "We know of no measured barrier or rate that is surely this defect's, so these values are unchecked.", "cell": {"atoms": "In24 Ga24 Zn24 O96", "side_Å": 13.84, "film's_density_g/cm³": 4.75}, "site": "cell 6, site 102 (In2GaZn), an O that was chosen at random, apart from its cell's others", "charges": [{"charge": "+1", "start": {"it_is": "a chloride ion", "its_anions": [{"atom": "Cl", "its_metals_(and_how_many_O_each_has)": "Ga at 2.34 Å (3 O), Zn at 2.44 Å (4 O), In at 2.81 Å (5 O), In at 2.98 Å (4 O)", "Bader_charge_e": -0.68}]}, "search": "37 relaxations at neighbouring places, 32 NEBs and 31 saddles, some of which may be the same", "hops": [{"hop": "Cl moves to another place", "its_move_Å": 4.31, "its_metals": {"kept": "In", "lost": "InGaZn", "gained": "Zn"}, "from_its_site_at_the_start_and_the_end_Å": [0.4, 4.0], "an_O_ends_within_1_Å_of_where_it_was": false, "saddles_on_the_way": 2, "film's_change": {"furthest_move": "Cl by 4.31 Å", "move_over_0.5_Å": "1 Cl, 4 O and 3 Ga", "bonds_broken": "2 Zn–O", "bonds_made": "4 Ga–O and 1 Zn–O"}, "saddle": {"its_unstable_mode_moves_most": "Cl", "its_anions": [{"atom": "Cl", "its_metals_(and_how_many_O_each_has)": "In at 2.54 Å (4 O), In at 2.65 Å (4 O), Zn at 2.70 Å (3 O), In at 2.71 Å (5 O)", "Bader_charge_e": -0.65}], "atoms_within_3.5_Å_of_the_moving_Cl_xyz": "Cl 0.00 0.00 0.00; In -2.39 0.81 -0.29; In -0.31 0.28 2.62; Zn 2.63 0.06 0.60; In 1.11 0.10 -2.47; O -2.17 0.00 1.66; O -0.91 -0.03 -2.68; O 2.50 -0.73 -1.17; O 1.78 0.22 2.30; O 1.41 2.16 -1.83", "imaginary_wavenumber_cm⁻¹": 71}, "end": {"it_is": "a chloride ion", "its_anions": [{"atom": "Cl", "its_metals_(and_how_many_O_each_has)": "Zn at 2.29 Å (3 O), In at 2.72 Å (4 O)", "Bader_charge_e": -0.64}]}, "end_over_the_start_eV": {"r²SCAN": -0.7, "HSE06": -0.61, "DD-PBE0": -0.5, "HISS": -0.39, "HSE06, relaxed": -0.61}, "barrier_eV": {"r²SCAN": 1.17, "HSE06": 1.41, "DD-PBE0": 1.59, "HISS": 1.76, "HSE06, relaxed": 1.41}, "barrier's_range_across_methods": {"eV": 0.59, "percent_of_their_mean": 40}, "zero-point_change_eV": -0.09, "rates": {"100 °C": {"prefactor_THz": 550.0, "log10_of_the_rate_per_second": {"r²SCAN": -1.0, "HSE06": -4.2, "DD-PBE0": -6.8, "HISS": -9.0, "HSE06, relaxed": -4.3}, "range_in_decades": 8.0}, "250 °C": {"prefactor_THz": 370.0, "log10_of_the_rate_per_second": {"r²SCAN": 3.3, "HSE06": 1.0, "DD-PBE0": -0.8, "HISS": -2.4, "HSE06, relaxed": 1.0}, "range_in_decades": 5.7}, "400 °C": {"prefactor_THz": 310.0, "log10_of_the_rate_per_second": {"r²SCAN": 5.8, "HSE06": 4.0, "DD-PBE0": 2.6, "HISS": 1.3, "HSE06, relaxed": 4.0}, "range_in_decades": 4.4}}}], "barriers_of_the_other_hops_that_were_found,_in_r²SCAN_at_the_lower_cutoff_eV": [1.22, 1.68], "notes": ["While its hops were searched, it settled 0.25 eV under the first search's lowest form, in r²SCAN, and they start from there.", "r²SCAN's search also met a minimum 1.47 eV under the start, with the defect 3.6 Å away and 15 of the atoms moved by over 0.5 Å. That may be a gain of the film's own."]}], "note_on_the_runs": "A run of rough relaxations has up to four, with the time of all and the steps of the longest.", "run_times": ["rough r²SCAN relaxations of a search, in our DFT code, 11 runs (168 atoms): 129 to 2,565 s each on 4 vCPUs (AMD EPYC, AMD EPYC 9755, Intel Xeon).", "rough r²SCAN bands, with their saddles and descents, in our DFT code, 32 runs (168 atoms): 256 to 6,816 s each on 4 vCPUs (AMD EPYC, AMD EPYC 9755, Intel Xeon).", "r²SCAN saddle search and single point, in our DFT code (168 atoms): 514 s on 8 vCPUs (Intel Xeon).", "single points in HSE06, DD-PBE0, HISS, with the search for lower states, in our DFT code, 2 runs (168 atoms): 52 to 61 s each on one H100.", "HSE06 saddle search and single point, in our DFT code (168 atoms): 33 s on one H100.", "r²SCAN relaxation and single point, in our DFT code (168 atoms): 452 s on 8 vCPUs (Intel Xeon).", "HSE06 relaxation and single point, in our DFT code (168 atoms): 28 s on one H100.", "the whole cell's rough r²SCAN force constants, by finite differences, in our DFT code, 2 runs (168 atoms): 210 to 241 s each on one H100."]}